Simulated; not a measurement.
{"formula": "KBa2ReN4", "space_group": "P2_1", "property": "Bader charges", "method": {"name": "r²SCAN, with Bader's analysis of the density", "program": "our DFT code", "known_error": "In our tests on over 100 crystals, our DFT code's and VASP's mean charges of an element differed by 0.01 e in the median, and by about 0.3 e at most, in perchlorates, where our DFT code's match a calculation with all the electrons."}, "notes": ["Sites are numbered by element in the order of the structure's list, and are given only where an element's atoms differ by 0.05 e or more.", "A Bader charge is not an oxidation state: in a salt it's usually smaller, and in an alloy it also counts how the atoms share the space.", "Our own script averages the atoms' charges, and gives any maximum of the density on a bond between two like atoms of a non-metal or metalloid to those atoms.", "The values leave out spin–orbit coupling.", "The remaining notes are on the crystal's structure and ground state.", "The gap in r²SCAN is typically 20 to 30% too narrow, by our tests."], "values": {"mean_charges_e": {"K": 0.79, "Ba": 1.46, "Re": 2.17, "N": -1.47}, "charges_of_unlike_sites_e": {"N1": -1.49, "N2": -1.43, "N3": -1.5, "N4": -1.46}, "mean_basin_volumes_Å3": {"K": 19.3, "Ba": 26.2, "Re": 13.3, "N": 18.7}}, "structure": {"cell": {"a": 6.365, "b": 6.202, "c": 8.169, "beta": 97.92}, "sites": [["K", "2a", 0.2196, 0, 0.197], ["Ba", "2a", 0.2656, 0.4557, 0.4911], ["Ba", "2a", 0.287, 0.5218, 0.9922], ["Re", "2a", 0.2594, 0.981, 0.7242], ["N", "2a", 0.0441, 0.919, 0.8429], ["N", "2a", 0.1562, 0.0096, 0.5086], ["N", "2a", 0.4039, 0.2294, 0.7885], ["N", "2a", 0.4529, 0.7649, 0.7544]], "relaxed_in": "r²SCAN", "starting_structure": "a guess, made by putting other elements into another crystal's structure, and relaxing or resizing it with learned potentials"}, "ground_state": {"method": "r²SCAN", "program": "our DFT code", "energy_above_hull_meV_per_atom": 0, "magnetic_order": "none"}, "run_times": {"this_property": ["Our DFT code, r²SCAN single point with Bader charges (16 atoms, 120 k-points): 19 s on 16 vCPUs (AMD EPYC)."]}}